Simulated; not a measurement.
{"series": "Pairs of N on a site of C with a defect between the sites in 4H-SiC, at the charge +2", "what_changes": "the partner", "about": "These values are gathered from the members' own records, and the series may have further members that aren't given here. A pair of members is compared in the methods that have both. The methods disagree on it if two put it in opposite orders, each by more than any stated margin, and it's otherwise too close to tell if one is within that margin. Signs are counted likewise. A percentage is null where the mean size is within the margin. Agreement between methods doesn't show that they're right.", "quantities": [{"quantity": "the relaxation volume with the Fermi level tied to the conduction band's edge, in Å³", "methods_and_checks": ["Plane-wave PAW DFT, from supercells' stresses, with each method on its own lattice. Against measurements, and as a share of their mean size, HSE06 missed the volumes of 12 dopants in Si, Ge, GaAs and diamond by 20% on average, the pressure shifts of 16 levels in Si, Ge, GaAs and InP by 19%, and the traceless dipoles of 6 defects in Si and diamond by 26%, with every clear sign right. Most of those levels' shifts are largely the band's own. No other host was checked, and so no oxide or nitride."], "members": [{"member": "an interstitial F", "note": "In the search this pair lay above its separated parts at every Fermi level, so it isn't bound, and would last only while they can't move.", "HSE06": 7.8, "DD-r²SCAN": 7.9, "r²SCAN": 8.1}, {"member": "an interstitial H", "note": "In the search this pair lay above its separated parts at every Fermi level, so it isn't bound, and would last only while they can't move.", "HSE06": 0.4, "DD-r²SCAN": 0.8, "r²SCAN": 0.9}, {"member": "an interstitial N", "note": "In the search this pair lay above its separated parts at every Fermi level, so it isn't bound, and would last only while they can't move.", "HSE06": 8.2, "DD-r²SCAN": 8.4, "r²SCAN": 8.6}], "agreement": {"margin": 0.7, "all methods": {"on_each_member's_sign": {"agree": 2, "disagree": 0, "too_close_to_tell": 1}, "on_each_pair's_order": {"agree": 2, "disagree": 0, "too_close_to_tell": 1}}, "DD-r²SCAN against HSE06": {"on_each_member's_sign": {"agree": 2, "disagree": 0, "too_close_to_tell": 1}, "on_each_pair's_order": {"agree": 2, "disagree": 0, "too_close_to_tell": 1}, "mean_difference": 0.233, "mean_absolute_difference_as_percent_of_the_mean_size": 4.3, "mean_absolute_difference_in_changes_between_members_as_percent_of_their_mean_size": 3.8}, "r²SCAN against HSE06": {"on_each_member's_sign": {"agree": 2, "disagree": 0, "too_close_to_tell": 1}, "on_each_pair's_order": {"agree": 2, "disagree": 0, "too_close_to_tell": 1}, "mean_difference": 0.4, "mean_absolute_difference_as_percent_of_the_mean_size": 7.3, "mean_absolute_difference_in_changes_between_members_as_percent_of_their_mean_size": 2.6}}}]}